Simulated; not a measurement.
{"formula": "AgTeO4", "space_group": "Pca2_1", "property": "Bader charges", "method": {"name": "r²SCAN, with Bader's analysis of the density", "program": "our DFT code", "known_error": "In our tests on over 100 crystals, our DFT code's and VASP's mean charges of an element differed by 0.01 e in the median, and by about 0.3 e at most, in perchlorates, where our DFT code's match a calculation with all the electrons."}, "notes": ["Sites are numbered by element in the order of the structure's list, and are given only where an element's atoms differ by 0.05 e or more.", "A Bader charge is not an oxidation state: in a salt it's usually smaller, and in an alloy it also counts how the atoms share the space.", "Our own script averages the atoms' charges, and gives any maximum of the density on a bond between two like atoms of a non-metal or metalloid to those atoms.", "The values leave out spin–orbit coupling.", "The remaining notes are on the crystal's structure and ground state.", "r²SCAN can choose the wrong magnetic order, or give one to a crystal that really has none."], "caution": "The crystal's structure or ground state is in some doubt; see the notes after the results.", "values": {"mean_charges_e": {"Ag": 1.12, "Te": 3.43, "O": -1.14}, "charges_of_unlike_sites_e": {"O1": -1.05, "O2": -1.06, "O3": -1.22, "O4": -1.23}, "mean_basin_volumes_Å3": {"Ag": 15.0, "Te": 8.7, "O": 12.4}}, "structure": {"cell": {"a": 5.428, "b": 4.854, "c": 11.11}, "sites": [["Ag", "4a", 0.2282, 0.2458, 0], ["Te", "4a", 0.0889, 0.7508, 0.2442], ["O", "4a", 0.0513, 0.6088, 0.0851], ["O", "4a", 0.091, 0.8886, 0.4041], ["O", "4a", 0.1219, 0.9471, 0.6869], ["O", "4a", 0.2104, 0.4443, 0.7963]], "relaxed_in": "r²SCAN", "starting_structure": "a guess, made by putting other elements into another crystal's structure, and relaxing or resizing it with learned potentials"}, "ground_state": {"method": "r²SCAN", "program": "our DFT code", "energy_above_hull_meV_per_atom": 15, "magnetic_order": "antiferromagnetic"}, "notes_on_the_results": {"notes": ["The remaining notes are on the crystal's structure and ground state.", "The crystal's relaxation began in space group P2_1/c with 24 atoms in the primitive cell, and didn't keep that symmetry.", "The crystal lies 15 meV per atom above another structure of this formula, one built by analogy with a form of AgNpO₄, in space group P2_1/c.", "Without a U, the gap in r²SCAN of a compound with moments on an open d shell can be several times too narrow."]}, "run_times": {"this_property": ["Our DFT code, r²SCAN single point with Bader charges (48 atoms, 64 k-points, spin-polarised): 4.0 min on 16 vCPUs (AMD EPYC)."]}}